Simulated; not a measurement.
{"film": "amorphous InGaZnO₄ of low density (5.53 g/cm³)", "defect": "an added N₂ molecule", "series": "N₂ molecules in amorphous InGaZnO₄ of low density (5.53 g/cm³), from site to site", "method": "Plane-wave PAW DFT in our DFT code, at the one k-point (¼, ¼, ¼) and at the film's own fixed lattice. r²SCAN found the structures, with the middle of a smooth cutoff at 330 eV in the searches and then at 540 eV. HSE06, DD-PBE0 and HISS are single points at those structures, at 510 eV. DD-PBE0 has 1/ε∞ = 0.292 of exact exchange, by the film's calculated ε∞, and HISS is a double range-separated hybrid. An even number of electrons was relaxed without spin, and then tested for a lower magnetic state in r²SCAN, but not in the hybrids. \"HSE06, relaxed\" is no single point, but has each structure converged again in HSE06. At each charge DFT relaxed starting structures about the site. Where a first round of those gave a form of the wanted sort, with an even number of electrons, a learned potential proposed more. The lowest form of that sort was taken, which needn't be the lowest in the cell. Where hops were searched, it then settled, step by step, into any lower minimum that it reaches with its charge kept, either over less than 0.2 eV or, if that minimum is no hop away, by a way no higher than its lowest hop. The film wasn't annealed about it. Only whole, neutral N₂ was searched. The first starts lay within about 3.5 Å of the chosen O, and were followed wherever they relaxed to. No dispersion correction was added, which would lower a molecule's energy in the film. Its turning and rattling are treated as harmonic vibrations, which is crude in a wide void. A hop moves the defect by over 1.5 Å, or changes which anions are bonded to each other. It keeps its charge all the way, and in r²SCAN has a barrier back of at least 0.15 eV. Ways on which the charge leaves for a band weren't aimed at, and don't count. A hop may only cross the void that it's in, and leaving that can take several times as much, so the lowest doesn't show how mobile it is. It starts beside its cell's widest void, so the barriers to leaving that are probably higher than those between narrower places. A hop's barrier is r²SCAN's highest saddle over the start, with no zero-point energy or correction for images. Where it has several, those within 0.1 eV of that one were tested too, and some lower ones, as where its prefactor is large. Its rate adds the waiting time over any of them that lengthens the wait by a quarter or more in some method. An untested one may still be the slowest. A rate is along that one way, and counts no time in any minimum but the start. A hop's end may fall further. A single hop may be undone, so these aren't the activation energies of diffusion. Climbing-image nudged elastic bands (NEBs) ran towards the likeliest neighbouring minima. A saddle was sought at each hump, and any that converged was relaxed down both sides, until saddles, or NEBs with no hump, joined the two ends, or a few rounds had run. The lowest hops found are given, with each sort of end in turn. Rates are from harmonic transition-state theory with quantum modes and no thermal expansion, times Skodje and Truhlar's tunnelling factor for a parabolic barrier. A prefactor is one saddle's rate divided by exp(−barrier/kT), so it includes the zero-point energy, which the barrier leaves out. Every method's rate has r²SCAN's prefactor, in which any other mode within 15 cm⁻¹ of zero counts as 15. The modes are the whole cell's, at the lower cutoff. Structures and charges are r²SCAN's. A way that was still unjoined after a few rounds of NEBs was dropped, unless those put it under every joined hop, in which case more were run. In, Ga and Zn count as bonded to O, F or N within 2.65, 2.35 and 2.5 Å, and to Cl within 0.35 more. Two anions are bonded within 2.1 Å, or 2.3 with Cl. A metal's count of O leaves out an added O₂. Its bond to O is broken or made if it passes that length by 0.15 Å on both sides.", "film's_making": "The film is modelled by 8 cubic, periodic and stoichiometric cells of 168 atoms, with no surface and no hydrogen of their own. A learned potential cooled each from a melt, at 10 K/ps from 1,900 to 700 K, in a swollen box that it then released, which left it less dense, with wider voids. r²SCAN relaxed the cells to zero pressure, though a cube keeps a shear stress of about 1 GPa, and aged them: it put a vacancy (neutral, and +2) or a proton at each O, or a hydride beside each metal atom, relaxed, undid that and relaxed again, and kept any form that was over 0.04 eV lower with no O–O or metal–metal bond. A wider search can still find lower ones. A sputtered or ALD film isn't made so, and its structure may differ.", "known_errors": "At 14 sites of seven such defects in two compositions, r²SCAN's search was repeated with about twice the starts and paths. Two, of F and Cl in an O's place, found lower starts and hadn't ended. Of the others' 14 lowest barriers, eight stayed within 0.05 eV, and six fell, by 3 to 23%, so a lower hop is often missed. Converged again in cells four times as large, in r²SCAN at the lower cutoff, 13 barriers moved by 0.06 eV (root mean square; 4% of their mean), and one of them by about 20%. Another, which moves 26 atoms, didn't converge there. At the same structures, 94 r²SCAN barriers, none of them O₂'s, differed in VASP by 0.05 eV (root mean square; 4% of their mean), and the oxide ion's by 9%. Against the RPA at the same structures, 131 barriers of F, Cl, N₂ and the oxide ion differed by 8% in r²SCAN, 4% in HSE06, 5% in DD-PBE0 and 14% in HISS (root mean squares, over their mean of 1.3 eV). These defects' prefactors weren't tested, and nor was the harmonic approximation.", "lab_check": "We know of no measured barrier or rate that is surely this defect's, so these values are unchecked.", "cell": {"atoms": "In24 Ga24 Zn24 O96", "side_Å": 13.11, "film's_density_g/cm³": 5.53}, "site": "cell 1, site 157, an O that was chosen beside its cell's widest void", "charges": [{"charge": "0", "start": {"it_is": "an N₂ molecule", "bonds": ["N–N at 1.092 Å"], "its_anions": [{"atom": "N", "its_metals_(and_how_many_O_each_has)": "none", "Bader_charge_e": 0.01}, {"atom": "N", "its_metals_(and_how_many_O_each_has)": "none", "Bader_charge_e": -0.04}]}, "search": "24 relaxations at neighbouring places, 4 NEBs and 4 saddles, some of which may be the same", "hops": [{"hop": "N₂ moves to another place", "its_move_Å": 5.92, "saddles_on_the_way": 2, "film's_change": {"furthest_move": "N by 6.61 Å", "move_over_0.5_Å": "2 N"}, "saddle": {"its_unstable_mode_moves_most": "N", "bonds": ["N–N at 1.101 Å"], "its_anions": [{"atom": "N", "its_metals_(and_how_many_O_each_has)": "none", "Bader_charge_e": -0.01}, {"atom": "N", "its_metals_(and_how_many_O_each_has)": "none", "Bader_charge_e": -0.07}], "atoms_within_3.5_Å_of_the_moving_N_xyz": "N 0.00 0.00 0.00; N 0.51 0.85 0.49; O -2.11 1.19 0.59; O 1.91 -0.80 -1.41; Ga 0.86 0.43 -2.36; Zn 2.04 -0.98 1.47; Zn -1.20 0.90 2.39; O -0.71 1.37 -2.36; O 0.46 -0.32 2.79; In -1.33 2.74 -0.71; O 1.70 -2.68 0.78; O 3.22 0.33 0.72; O 2.26 1.65 -2.09", "imaginary_wavenumber_cm⁻¹": 83}, "end": {"it_is": "an N₂ molecule", "bonds": ["N–N at 1.097 Å"], "its_anions": [{"atom": "N", "its_metals_(and_how_many_O_each_has)": "none", "Bader_charge_e": -0.11}, {"atom": "N", "its_metals_(and_how_many_O_each_has)": "none", "Bader_charge_e": 0.0}]}, "end_over_the_start_eV": {"r²SCAN": 1.16, "HSE06": 1.33, "DD-PBE0": 1.3, "HISS": 1.29, "HSE06, relaxed": 1.33}, "barrier_eV": {"r²SCAN": 2.03, "HSE06": 2.2, "DD-PBE0": 2.17, "HISS": 2.16, "HSE06, relaxed": 2.21}, "barrier's_range_across_methods": {"eV": 0.18, "percent_of_their_mean": 8}, "zero-point_change_eV": 0.04, "rates": {"100 °C": {"prefactor_THz": 0.037, "log10_of_the_rate_per_second": {"r²SCAN": -16.8, "HSE06": -19.2, "DD-PBE0": -18.8, "HISS": -18.6, "HSE06, relaxed": -19.3}, "range_in_decades": 2.4}, "250 °C": {"prefactor_THz": 0.04, "log10_of_the_rate_per_second": {"r²SCAN": -9.0, "HSE06": -10.6, "DD-PBE0": -10.3, "HISS": -10.2, "HSE06, relaxed": -10.7}, "range_in_decades": 1.7}, "400 °C": {"prefactor_THz": 0.041, "log10_of_the_rate_per_second": {"r²SCAN": -4.6, "HSE06": -5.9, "DD-PBE0": -5.7, "HISS": -5.6, "HSE06, relaxed": -5.9}, "range_in_decades": 1.3}}}], "notes": ["It also shifts to and from a neighbouring place, over less than 0.2 eV and with too low a barrier back to count as a hop."]}], "note_on_the_runs": "A run of rough relaxations has up to four, with the time of all and the steps of the longest.", "run_times": ["rough r²SCAN relaxations of a search, in our DFT code, 6 runs (170 atoms): 573 to 2,305 s each on 4 vCPUs (AMD EPYC, Intel Xeon).", "rough r²SCAN bands, with their saddles and descents, in our DFT code, 4 runs (170 atoms): 550 to 2,015 s each on 4 vCPUs (AMD EPYC).", "r²SCAN saddle search and single point, in our DFT code (170 atoms): 360 s on 8 vCPUs (AMD EPYC).", "single points in HSE06, DD-PBE0, HISS, with the search for lower states, in our DFT code, 2 runs (170 atoms): 43 to 65 s each on one H100.", "HSE06 saddle search and single point, in our DFT code (170 atoms): 32 s on one H100.", "r²SCAN relaxation and single point, in our DFT code (170 atoms): 197 s on 8 vCPUs (AMD EPYC).", "HSE06 relaxation and single point, in our DFT code (170 atoms): 26 s on one H100.", "the whole cell's rough r²SCAN force constants, by finite differences, in our DFT code, 2 runs (170 atoms): 208 to 223 s each on one H100."]}